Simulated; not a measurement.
{"material": "P4₁2₁2 Ti₅Si₄(001) on Pmn2₁ AgCd₂GaS₄(100)", "family": "metals on semiconductors and insulators", "design": {"substrate": "AgCd2GaS4", "film": "Ti5Si4", "fit": 1}, "method": "One abrupt interface between two stoichiometric slabs in vacuum, at 0 K, with the film strained to the substrate. Indices are on the axes of each space group's standard setting. Each crystal was relaxed beforehand in r²SCAN+rVV10 in VASP. The learned potential PET-MAD ranked its faces and endings, and with D3 chose the arrangement, and but for magnetic metals and some other magnets set the film's thinning and inner displacements and each slab's far face, which DFT holds as they are. r²SCAN+rVV10 in our DFT code (PAW, 480 eV, dipole correction) relaxed up to 6 Å on each side of the interface, and the same atoms of each slab alone, for up to three pairs of endings. The values are those of the pair with the highest work of separation less the cost of its two cuts, which is the potential's less what the bare slabs gain in DFT. Band edges are those of the unstrained bulk crystals in HSE06, plus any spin–orbit shift from r²SCAN in VASP, lined up by the atoms' potentials in each slab's middle, and followed to the interface along any field there.", "check_against_measurements": {"summary": "The barriers were compared with published measurements on 249 pairs, whatever face was measured and with a pair's two barriers related by its measured gap, and were 0.45 eV off for electrons and 0.53 for holes (root mean square), with the largest misses on wide gaps. Their differences between two substrates under one metal beat predicting none, though for electrons only narrowly without the gaps of over 5 eV, but those between two metals on one substrate didn't: they were 0.44 eV off against 0.38, though 70% of those measured at 0.2 eV or more had the right sign. The works were compared with those of 62 pairs, mostly from liquid drops on ceramics or glass and then raised by 28% (the median by which the solid metals' calculated surface energies exceed their liquids' measured surface tensions), and were 0.76 J/m² too high on average, most of all on nitrides, SiC and diamond, and their differences were worse than predicting none (1.04 against 0.54 J/m²). The dipole is unchecked. Where two metals' barriers were calculated to differ by 0.65 eV or more, the measured difference was typically a third of that, so a ranking of metals is the calculation's, and may not hold in real contacts. The 25 electron barriers that were calculated at 0.6 eV or less, with 1.5 eV or more for holes, were 0.5 eV too low on average. About a fifth of the library was added after this comparison: most of its magnets, ordered alloys and semimetals, every crystal of over 24 atoms, and those with Pr, Nd or a noble gas. Eleven electron barriers with those metals, seven of them Cr's, were then 0.77 eV off, or 0.43 without Cr on BN, which was 2.2 eV too low. Three more were stopped unfinished.", "properties": {"electron barrier": {"bar": "missed, with an error in a change of substrate of 0.63 eV, against a bar of 0.40 and 1.31 for predicting no change", "least_change_taken_as_resolved": "0.65 eV"}, "hole barrier": {"bar": "missed, with an error in a change of substrate of 0.80 eV, against a bar of 0.40 and 1.71 for predicting no change", "least_change_taken_as_resolved": "0.8 eV"}}, "failed": {"a barrier's change between two metals on one substrate": "an error of 0.44 eV, against a bar of 0.40 and 0.38 for predicting no change", "work of separation": "an error in a change of 1.04 J/m², against a bar of 0.45 and 0.54 for predicting no change"}}, "known_limit": "Against measurements of liquid metals on crystals with a gap, this method's works of separation did worse than predicting no change. They are those of ideal, clean faces, and can be many times the measured ones, above all on diamond, SiC and nitrides.", "warnings": ["Only those faces of Ti₅Si₄ that have small cells were tried, so it may have one of lower energy.", "Nothing tests how far the two crystals would react in time, or whether this interface could be grown. Other faces, endings or oxygen contents can give very different values."], "caution": "Some of these results are doubtful; see the notes after them.", "substrate": {"formula": "AgCd2GaS4", "space_group": "Pmn2_1", "lattice_lengths_A": [8.135, 6.902, 6.609], "face": "(100)", "cells_in_the_ending": 1, "outer_planes_before_relaxing": "AgGaS₂, Cd₂S₂ at 2.0 Å", "on_the_relaxed_bare_face": "each element's outermost atom lies at a depth of 0.0 Å for S, 0.7 Å for Ga, 0.7 Å for Ag and 2.1 Å for Cd", "hse06_gap_eV": 2.23, "r2scan_rvv10_gap_without_spin_orbit_coupling_eV": 1.56, "spin_orbit_coupling_included": true, "bare_ionisation_energy_eV": 6.62, "bare_electron_affinity_eV": 4.39}, "film": {"formula": "Ti5Si4", "space_group": "P4_12_12", "lattice_lengths_A": [6.679, 6.679, 12.144], "face": "(001)", "cells_in_the_ending": 1, "outer_planes_before_relaxing": "Si, Ti at 0.4 Å, Ti at 0.8 Å, Ti at 1.2 Å (the cut goes through a plane of Si₂, and leaves it partly filled, with Si)", "on_the_relaxed_bare_face": "each element's outermost atom lies at a depth of 0.0 Å for Si and 0.7 Å for Ti", "note": "The lattice lengths are the unstrained crystal's, and the bare levels the strained film's.", "bare_work_function_eV": 4.02}, "fit": "1 cell of Ti₅Si₄(001) on 1 of AgCd₂GaS₄(100), with [010] along [001], in 45.6 Å² and 84 atoms; the film is strained by +3.4% and −1.0% in the plane and −0.4% along its normal", "values": {"electron_barrier_eV": 0.31, "hole_barrier_eV": 1.92, "work_of_separation_J_per_m2": 2.03, "shortest_distance_across_A": 2.4, "interface_dipole_eV": -0.68}, "standard_errors": {"work_of_separation_J_per_m2": 0.08, "electron_barrier_eV": 0.19, "hole_barrier_eV": 0.19, "interface_dipole_eV": 0.36, "shortest_distance_across_A": 0.06}, "definitions": {"electron_barrier_eV": "The substrate's conduction edge less the Fermi level.", "hole_barrier_eV": "The Fermi level less the substrate's valence edge.", "work_of_separation_J_per_m2": "The energy to part the interface into two relaxed slabs, with the film still strained.", "shortest_distance_across_A": "The shortest distance between an atom of the substrate and one of the film.", "interface_dipole_eV": "How far joining raises the film's levels against the substrate's, from where a common vacuum level puts them.", "standard_errors": "Rough allowances for tied endings, a field in a slab, charge in r²SCAN's bands or a semimetal's gap on the k-mesh. They aren't statistical, and leave out the method's own error."}, "search": ["the learned potential PET-MAD, with D3's dispersion, relaxed 120 placings of 6 pairs of endings, and has a work of separation of 2.24 J/m² for this one", "AgCd₂GaS₄ ends, before relaxing and in one cell of its face, in AgGaS₂, Cd₂S₂ at 2.0 Å", "Ti₅Si₄ ends, before relaxing and in one cell of its face, in Si, Ti at 0.4 Å, Ti at 0.8 Å, Ti at 1.2 Å (the cut goes through a plane of Si₂, and leaves it partly filled, with Si)", "Ti₅Si₄ is chiral, and the search may have laid it in either hand"], "other_endings": ["in the same DFT with AgCd₂GaS₄ ending in Cd₂S₂, AgGaS₂ at 2.2 Å and Ti₅Si₄ ending in Ti, Ti at 0.4 Å, Si₂ at 0.9 Å, Ti₂ at 1.5 Å, which ranks 0.03 J/m² behind: electron barrier 0.69 eV, hole barrier 1.54 eV, dipole −1.40 eV and work of separation 1.87 J/m², with a bare ionisation energy of 6.56 eV for AgCd₂GaS₄, a bare work function of 3.62 eV for Ti₅Si₄ and Ti–S nearest across (its joined cell's furthest atom, of Cd, moved 0.73 Å)", "in the same DFT with AgCd₂GaS₄ ending in Cd₂S₂, AgGaS₂ at 2.2 Å, which ranks 0.06 J/m² behind: electron barrier 0.31 eV, hole barrier 1.91 eV, dipole −0.62 eV and work of separation 1.97 J/m², with a bare ionisation energy of 6.56 eV for AgCd₂GaS₄ and Ti–S nearest across (its joined cell's furthest atom, of Cd, moved 1.34 Å; less sure, for a rearranged joined cell)", "another pair of endings ties with the first, in this ranking or in the potential's alone, so its values could have come first"], "bonding": "shortest distance across 2.40 Å (Ti–S, the film's atom first); contacts within 1.17 times their covalent radii and 0.7 Å of both atoms' shortest: Ti–S 8.8 per nm² at 2.40–2.46 Å, Si–Ag 2.2 per nm² at 2.44 Å, Ti–Ga 6.6 per nm² at 2.56–2.90 Å", "structure": {"cell_A": [[6.609, 0.0, 0.0], [0.0, 6.902, 0.0], [0.0, 0.0, 50.4]], "symbols": "S Cd Cd S Ag Ga S S S Cd Cd S Ag Ga S S S Cd Cd S Ag Ga S S S Cd Cd S Ag Ga S S S Cd Cd S Ag Ga S S S Cd Cd S Ag Ga S S Si Ti Ti Si Si Ti Ti Ti Si Si Ti Ti Si Si Ti Ti Ti Si Si Ti Ti Si Si Ti Ti Ti Si Si Ti Ti Si Si Ti Ti Ti Si", "substrate_atoms": 48, "positions_from_the_learned_potential_A": [[2.68, 4.9, 7.46], [3.54, 2.83, 8.39], [0.46, 4.5, 8.31], [5.94, 2.27, 8.02], [3.23, 5.63, 9.8], [0.04, 1.25, 9.9], [5.84, 6.01, 9.91], [2.34, 1.21, 9.9], [5.89, 2.26, 11.81], [0.03, 4.69, 11.92], [3.35, 2.22, 11.97], [2.58, 4.65, 12.07], [0.01, 1.11, 13.97], [3.32, 5.69, 13.97], [2.54, 0.93, 13.97], [5.59, 5.68, 13.97], [2.57, 4.67, 15.87], [3.33, 2.24, 15.99], [0.03, 4.66, 16.03], [5.87, 2.24, 16.15], [3.31, 5.79, 18.04], [0.01, 1.21, 18.04], [5.85, 5.97, 18.04], [2.29, 1.23, 18.04], [5.87, 2.24, 19.94], [0.03, 4.66, 20.05], [3.33, 2.24, 20.1], [2.57, 4.67, 20.21], [0.01, 1.11, 22.11], [3.32, 5.69, 22.11], [2.54, 0.93, 22.11], [5.59, 5.68, 22.11], [2.57, 4.67, 24.01], [3.33, 2.24, 24.12], [0.03, 4.66, 24.17], [5.87, 2.24, 24.28], [3.35, 5.76, 26.2], [0.03, 1.2, 26.13], [5.89, 5.94, 26.24], [2.31, 1.19, 26.17], [5.9, 2.28, 27.97], [0.08, 4.68, 28.3], [3.37, 2.42, 28.08], [2.59, 4.76, 28.55], [0.23, 0.77, 29.82], [2.89, 4.83, 30.88], [2.74, 1.05, 30.12], [5.6, 5.59, 30.49], [2.27, 5.12, 42.94], [4.04, 3.51, 42.64], [0.76, 0.08, 42.56], [5.34, 5.65, 42.08], [2.76, 1.49, 41.99], [0.85, 3.57, 41.44], [5.27, 1.37, 41.19], [3.09, 6.05, 40.64], [5.08, 3.91, 40.39], [1.12, 1.15, 40.23], [6.36, 6.04, 39.69], [3.1, 2.58, 39.61], [1.71, 4.57, 39.05], [4.42, 0.5, 38.89], [6.37, 2.56, 38.52], [4.21, 4.81, 38.13], [2.06, 0.11, 37.74], [0.06, 4.99, 37.37], [4.02, 2.18, 37.18], [2.1, 3.65, 36.65], [5.4, 0.13, 36.59], [0.72, 1.61, 36.09], [3.35, 5.68, 35.86], [5.35, 3.67, 35.5], [0.89, 5.88, 35.09], [3.08, 1.23, 34.76], [1.13, 3.29, 34.33], [5.01, 6.11, 34.2], [6.35, 1.25, 33.75], [2.96, 4.78, 33.43], [4.34, 2.74, 33.06], [1.74, 6.87, 32.89], [6.31, 4.6, 32.6], [1.89, 2.33, 31.97], [4.25, 0.26, 31.87], [5.98, 2.33, 31.48]], "relaxed_positions_A": [[2.68, 4.9, 7.46], [3.54, 2.83, 8.39], [0.46, 4.5, 8.31], [5.94, 2.27, 8.02], [3.23, 5.63, 9.8], [0.04, 1.25, 9.9], [5.84, 6.01, 9.91], [2.34, 1.21, 9.9], [5.89, 2.26, 11.81], [0.03, 4.69, 11.92], [3.35, 2.22, 11.97], [2.58, 4.65, 12.07], [0.01, 1.11, 13.97], [3.32, 5.69, 13.97], [2.54, 0.93, 13.97], [5.59, 5.68, 13.97], [2.57, 4.67, 15.87], [3.33, 2.24, 15.99], [0.03, 4.66, 16.03], [5.87, 2.24, 16.15], [3.31, 5.79, 18.04], [0.01, 1.21, 18.04], [5.85, 5.97, 18.04], [2.29, 1.23, 18.04], [5.87, 2.24, 19.94], [0.03, 4.66, 20.05], [3.33, 2.24, 20.1], [2.57, 4.67, 20.21], [0.01, 1.11, 22.11], [3.32, 5.69, 22.11], [2.54, 0.93, 22.11], [5.59, 5.68, 22.11], [2.57, 4.67, 24.01], [3.33, 2.24, 24.12], [0.03, 4.66, 24.17], [5.87, 2.24, 24.28], [3.33, 5.77, 26.25], [0.03, 1.2, 26.14], [5.88, 5.95, 26.22], [2.3, 1.2, 26.16], [5.88, 2.28, 27.97], [0.06, 4.7, 28.3], [3.35, 2.43, 28.1], [2.56, 4.77, 28.57], [0.22, 0.71, 29.83], [2.79, 4.83, 30.92], [2.71, 1.05, 30.12], [5.51, 5.55, 30.49], [2.3, 5.13, 42.96], [4.07, 3.52, 42.66], [0.78, 0.08, 42.58], [5.37, 5.65, 42.09], [2.79, 1.5, 42.0], [0.88, 3.58, 41.46], [5.3, 1.37, 41.21], [3.12, 6.05, 40.65], [5.11, 3.92, 40.41], [1.14, 1.15, 40.25], [6.38, 6.05, 39.7], [3.13, 2.59, 39.62], [1.74, 4.57, 39.07], [4.44, 0.51, 38.91], [6.4, 2.56, 38.54], [4.24, 4.81, 38.15], [2.09, 0.12, 37.76], [0.09, 5.0, 37.38], [4.05, 2.19, 37.2], [2.13, 3.66, 36.65], [5.42, 0.14, 36.59], [0.76, 1.61, 36.12], [3.38, 5.69, 35.88], [5.37, 3.67, 35.51], [0.89, 5.87, 35.09], [3.11, 1.24, 34.77], [1.14, 3.26, 34.35], [5.01, 6.11, 34.18], [6.37, 1.24, 33.77], [2.97, 4.74, 33.48], [4.38, 2.73, 33.08], [1.76, 6.85, 32.91], [6.33, 4.57, 32.59], [1.9, 2.31, 31.98], [4.26, 0.25, 31.85], [5.99, 2.3, 31.49]], "largest_force_eV_per_A": 0.02}, "notes_on_the_results": {"warnings": ["The joined cell has rearranged, moving an atom of Ga in AgCd₂GaS₄ by 1.2 Å, and another search could end elsewhere."]}, "run_times": ["structure search with the learned potential PET-MAD and D3 (84 atoms): 497 s on 16 vCPUs (AMD EPYC).", "r²SCAN+rVV10 potentials and edges of a bulk crystal in our DFT code (16 atoms): 10 s on 16 vCPUs (AMD EPYC).", "HSE06 band edges of a bulk crystal in our DFT code (16 atoms): 14 s on 16 vCPUs (AMD EPYC).", "r²SCAN+rVV10 relaxation of a slab in our DFT code, 7 runs (36 to 84 atoms): 23 to 255 s each on 16 vCPUs (AMD EPYC, Intel Xeon).", "r²SCAN+rVV10 single point of a slab in our DFT code, 7 runs (36 to 84 atoms): 33 to 434 s each on 16 vCPUs (AMD EPYC, Intel Xeon)."]}